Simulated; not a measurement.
{"series": "A free film of a compound in the phase polar orthorhombic (Pca2₁) with (011) faces, 8 layers of cations thick, at its crystal's own lattice, with 4 × (H2O taken up) on each face of the cell, with 1 × (H⁺ taken off on the polarisation's positive face and H⁺ added on its negative one) in the cell", "what_changes": "the compound", "about": "These values are gathered from the members' own records, and the series may have further members that aren't given here. A pair of members is compared in the methods that have both. The methods disagree on it if two put it in opposite orders, each by more than any stated margin, and it's otherwise too close to tell if one is within that margin. Signs are counted likewise. A percentage is null where the mean size is within the margin. Agreement between methods doesn't show that they're right.", "quantities": [{"quantity": "the mean surface energy of its two faces, against free H2O at 0 K, in J/m²", "methods_and_checks": ["Single points, in VASP unless another code is named, on r²SCAN+rVV10 structures that the learned potential PET-MAD searched, at 0 K with static nuclei. One-shot HSE06 is HSE06's energy and levels on r²SCAN+rVV10's orbitals, without self-consistency. It hasn't been checked against measurements. A search with twice the effort, from another seed, found a lower form, by over 0.02 J/m², in 3 of 34 films with an ending or moved ions that keep their phase. The largest gain was 0.09 J/m², or 8% of their mean surface energy. The records give the forms so found, but a film with no such start may have missed as much."], "members": [{"member": "HfO2", "note": "The bare film that its change counts from is only metastable, 0.36 J/m² over one that has left the phase, in r²SCAN+rVV10. Some of its molecules are on no cation, and its levels depend on how those are turned, so they aren't compared.", "r²SCAN+rVV10": -0.451, "r²SCAN": -0.467, "PBEsol": -0.592, "LDA": -1.011, "one-shot HSE06": -0.325}, {"member": "ZrO2", "note": "The bare film that its change counts from is only metastable, 0.37 J/m² over one that has left the phase, in r²SCAN+rVV10. Some of its molecules are on no cation, and its levels depend on how those are turned, so they aren't compared.", "r²SCAN+rVV10": -0.452, "r²SCAN": -0.444, "PBEsol": -0.545, "LDA": -0.977, "one-shot HSE06": -0.267}, {"member": "Hf0.5Zr0.5O2", "note": "The bare film that its change counts from is only metastable, 0.35 J/m² over one that has left the phase, in r²SCAN+rVV10. Some of its molecules are on no cation, and its levels depend on how those are turned, so they aren't compared.", "r²SCAN+rVV10": -0.454, "r²SCAN": -0.453, "PBEsol": -0.578, "LDA": -1.02, "one-shot HSE06": -0.285}], "agreement": {"margin": 0.02, "all methods": {"on_each_member's_sign": {"agree": 3, "disagree": 0}, "on_each_pair's_order": {"agree": 0, "disagree": 0, "too_close_to_tell": 3}}, "r²SCAN against r²SCAN+rVV10": {"on_each_member's_sign": {"agree": 3, "disagree": 0}, "on_each_pair's_order": {"agree": 0, "disagree": 0, "too_close_to_tell": 3}, "mean_difference": -0.00233, "mean_absolute_difference_as_percent_of_the_mean_size": 1.8, "mean_absolute_difference_in_changes_between_members_as_percent_of_their_mean_size": null}, "PBEsol against r²SCAN+rVV10": {"on_each_member's_sign": {"agree": 3, "disagree": 0}, "on_each_pair's_order": {"agree": 0, "disagree": 0, "too_close_to_tell": 3}, "mean_difference": -0.119, "mean_absolute_difference_as_percent_of_the_mean_size": 26.4, "mean_absolute_difference_in_changes_between_members_as_percent_of_their_mean_size": null}, "LDA against r²SCAN+rVV10": {"on_each_member's_sign": {"agree": 3, "disagree": 0}, "on_each_pair's_order": {"agree": 0, "disagree": 0, "too_close_to_tell": 3}, "mean_difference": -0.55, "mean_absolute_difference_as_percent_of_the_mean_size": 121.7, "mean_absolute_difference_in_changes_between_members_as_percent_of_their_mean_size": null}, "one-shot HSE06 against r²SCAN+rVV10": {"on_each_member's_sign": {"agree": 3, "disagree": 0}, "on_each_pair's_order": {"agree": 0, "disagree": 0, "too_close_to_tell": 3}, "mean_difference": 0.16, "mean_absolute_difference_as_percent_of_the_mean_size": 35.4, "mean_absolute_difference_in_changes_between_members_as_percent_of_their_mean_size": null}}}, {"quantity": "the film's energy over the compound's usual crystal, against free H2O at 0 K, in meV per cation", "methods_and_checks": ["Single points, in VASP unless another code is named, on r²SCAN+rVV10 structures that the learned potential PET-MAD searched, at 0 K with static nuclei. One-shot HSE06 is HSE06's energy and levels on r²SCAN+rVV10's orbitals, without self-consistency. It hasn't been checked against measurements. A search with twice the effort, from another seed, found a lower form, by over 0.02 J/m², in 3 of 34 films with an ending or moved ions that keep their phase. The largest gain was 0.09 J/m², or 8% of their mean surface energy. The records give the forms so found, but a film with no such start may have missed as much."], "members": [{"member": "HfO2", "note": "The bare film that its change counts from is only metastable, 0.36 J/m² over one that has left the phase, in r²SCAN+rVV10. Some of its molecules are on no cation, and its levels depend on how those are turned, so they aren't compared.", "r²SCAN+rVV10": -85.9, "r²SCAN": -73.7, "PBEsol": -111.5, "LDA": -244.5, "one-shot HSE06": -22.2}, {"member": "ZrO2", "note": "The bare film that its change counts from is only metastable, 0.37 J/m² over one that has left the phase, in r²SCAN+rVV10. Some of its molecules are on no cation, and its levels depend on how those are turned, so they aren't compared.", "r²SCAN+rVV10": -98.7, "r²SCAN": -81.2, "PBEsol": -108.7, "LDA": -248.3, "one-shot HSE06": -16.6}, {"member": "Hf0.5Zr0.5O2", "note": "The bare film that its change counts from is only metastable, 0.35 J/m² over one that has left the phase, in r²SCAN+rVV10. Some of its molecules are on no cation, and its levels depend on how those are turned, so they aren't compared.", "r²SCAN+rVV10": -94.1, "r²SCAN": -77.9, "PBEsol": -113.9, "LDA": -255.1, "one-shot HSE06": -17.2}], "agreement": {"margin": 3.0, "all methods": {"on_each_member's_sign": {"agree": 3, "disagree": 0}, "on_each_pair's_order": {"agree": 0, "disagree": 3}}, "r²SCAN against r²SCAN+rVV10": {"on_each_member's_sign": {"agree": 3, "disagree": 0}, "on_each_pair's_order": {"agree": 3, "disagree": 0}, "mean_difference": 15.3, "mean_absolute_difference_as_percent_of_the_mean_size": 16.5, "mean_absolute_difference_in_changes_between_members_as_percent_of_their_mean_size": 41.4}, "PBEsol against r²SCAN+rVV10": {"on_each_member's_sign": {"agree": 3, "disagree": 0}, "on_each_pair's_order": {"agree": 0, "disagree": 1, "too_close_to_tell": 2}, "mean_difference": -18.5, "mean_absolute_difference_as_percent_of_the_mean_size": 19.9, "mean_absolute_difference_in_changes_between_members_as_percent_of_their_mean_size": 121.9}, "LDA against r²SCAN+rVV10": {"on_each_member's_sign": {"agree": 3, "disagree": 0}, "on_each_pair's_order": {"agree": 2, "disagree": 1}, "mean_difference": -156.0, "mean_absolute_difference_as_percent_of_the_mean_size": 168.4, "mean_absolute_difference_in_changes_between_members_as_percent_of_their_mean_size": 89.1}, "one-shot HSE06 against r²SCAN+rVV10": {"on_each_member's_sign": {"agree": 3, "disagree": 0}, "on_each_pair's_order": {"agree": 0, "disagree": 2, "too_close_to_tell": 1}, "mean_difference": 74.2, "mean_absolute_difference_as_percent_of_the_mean_size": 79.9, "mean_absolute_difference_in_changes_between_members_as_percent_of_their_mean_size": 143.7}}}, {"quantity": "the energy of the change from the bare film, against free H2O at 0 K, in eV for the whole cell", "methods_and_checks": ["Single points, in VASP unless another code is named, on r²SCAN+rVV10 structures that the learned potential PET-MAD searched, at 0 K with static nuclei. One-shot HSE06 is HSE06's energy and levels on r²SCAN+rVV10's orbitals, without self-consistency. It hasn't been checked against measurements. A search with twice the effort, from another seed, found a lower form, by over 0.02 J/m², in 3 of 34 films with an ending or moved ions that keep their phase. The largest gain was 0.09 J/m², or 8% of their mean surface energy. The records give the forms so found, but a film with no such start may have missed as much."], "members": [{"member": "HfO2", "note": "The bare film that its change counts from is only metastable, 0.36 J/m² over one that has left the phase, in r²SCAN+rVV10. Some of its molecules are on no cation, and its levels depend on how those are turned, so they aren't compared.", "r²SCAN+rVV10": -12.087, "r²SCAN": -10.919, "PBEsol": -10.871, "LDA": -13.867, "one-shot HSE06": -9.529}, {"member": "ZrO2", "note": "The bare film that its change counts from is only metastable, 0.37 J/m² over one that has left the phase, in r²SCAN+rVV10. Some of its molecules are on no cation, and its levels depend on how those are turned, so they aren't compared.", "r²SCAN+rVV10": -11.284, "r²SCAN": -10.081, "PBEsol": -10.006, "LDA": -13.125, "one-shot HSE06": -8.665}, {"member": "Hf0.5Zr0.5O2", "note": "The bare film that its change counts from is only metastable, 0.35 J/m² over one that has left the phase, in r²SCAN+rVV10. Some of its molecules are on no cation, and its levels depend on how those are turned, so they aren't compared.", "r²SCAN+rVV10": -11.645, "r²SCAN": -10.436, "PBEsol": -10.436, "LDA": -13.561, "one-shot HSE06": -8.986}], "agreement": {"margin": 0.03, "all methods": {"on_each_member's_sign": {"agree": 3, "disagree": 0}, "on_each_pair's_order": {"agree": 3, "disagree": 0}}, "r²SCAN against r²SCAN+rVV10": {"on_each_member's_sign": {"agree": 3, "disagree": 0}, "on_each_pair's_order": {"agree": 3, "disagree": 0}, "mean_difference": 1.19, "mean_absolute_difference_as_percent_of_the_mean_size": 10.2, "mean_absolute_difference_in_changes_between_members_as_percent_of_their_mean_size": 5.1}, "PBEsol against r²SCAN+rVV10": {"on_each_member's_sign": {"agree": 3, "disagree": 0}, "on_each_pair's_order": {"agree": 3, "disagree": 0}, "mean_difference": 1.23, "mean_absolute_difference_as_percent_of_the_mean_size": 10.6, "mean_absolute_difference_in_changes_between_members_as_percent_of_their_mean_size": 8.6}, "LDA against r²SCAN+rVV10": {"on_each_member's_sign": {"agree": 3, "disagree": 0}, "on_each_pair's_order": {"agree": 3, "disagree": 0}, "mean_difference": -1.85, "mean_absolute_difference_as_percent_of_the_mean_size": 15.8, "mean_absolute_difference_in_changes_between_members_as_percent_of_their_mean_size": 16.9}, "one-shot HSE06 against r²SCAN+rVV10": {"on_each_member's_sign": {"agree": 3, "disagree": 0}, "on_each_pair's_order": {"agree": 3, "disagree": 0}, "mean_difference": 2.61, "mean_absolute_difference_as_percent_of_the_mean_size": 22.4, "mean_absolute_difference_in_changes_between_members_as_percent_of_their_mean_size": 12.6}}}, {"quantity": "the mean surface stress, in N/m", "methods_and_checks": ["Single points, in VASP unless another code is named, on r²SCAN+rVV10 structures that the learned potential PET-MAD searched, at 0 K with static nuclei. One-shot HSE06 is HSE06's energy and levels on r²SCAN+rVV10's orbitals, without self-consistency. It hasn't been checked against measurements. A search with twice the effort, from another seed, found a lower form, by over 0.02 J/m², in 3 of 34 films with an ending or moved ions that keep their phase. The largest gain was 0.09 J/m², or 8% of their mean surface energy. The records give the forms so found, but a film with no such start may have missed as much."], "members": [{"member": "HfO2", "note": "The bare film that its change counts from is only metastable, 0.36 J/m² over one that has left the phase, in r²SCAN+rVV10. Some of its molecules are on no cation, and its levels depend on how those are turned, so they aren't compared.", "r²SCAN+rVV10": -0.13}, {"member": "ZrO2", "note": "The bare film that its change counts from is only metastable, 0.37 J/m² over one that has left the phase, in r²SCAN+rVV10. Some of its molecules are on no cation, and its levels depend on how those are turned, so they aren't compared.", "r²SCAN+rVV10": -0.18}, {"member": "Hf0.5Zr0.5O2", "note": "The bare film that its change counts from is only metastable, 0.35 J/m² over one that has left the phase, in r²SCAN+rVV10. Some of its molecules are on no cation, and its levels depend on how those are turned, so they aren't compared.", "r²SCAN+rVV10": 0.13}]}, {"quantity": "the polar shift in the film's middle, as a percentage of the crystal's", "methods_and_checks": ["Single points, in VASP unless another code is named, on r²SCAN+rVV10 structures that the learned potential PET-MAD searched, at 0 K with static nuclei. One-shot HSE06 is HSE06's energy and levels on r²SCAN+rVV10's orbitals, without self-consistency. It hasn't been checked against measurements. A search with twice the effort, from another seed, found a lower form, by over 0.02 J/m², in 3 of 34 films with an ending or moved ions that keep their phase. The largest gain was 0.09 J/m², or 8% of their mean surface energy. The records give the forms so found, but a film with no such start may have missed as much. With hydrogen on the faces, the levels depend on which of several nearly tied arrangements is lowest. In 33 of our first 94 watered films with several forms, those within 0.1 eV of each other differed by over 0.5 eV in the vacuum's step, and by up to 1.9 eV, or 30% of an ionisation energy."], "members": [{"member": "HfO2", "note": "The bare film that its change counts from is only metastable, 0.36 J/m² over one that has left the phase, in r²SCAN+rVV10. Some of its molecules are on no cation, and its levels depend on how those are turned, so they aren't compared.", "r²SCAN+rVV10": 104.0}, {"member": "ZrO2", "note": "The bare film that its change counts from is only metastable, 0.37 J/m² over one that has left the phase, in r²SCAN+rVV10. Some of its molecules are on no cation, and its levels depend on how those are turned, so they aren't compared.", "r²SCAN+rVV10": 105.0}, {"member": "Hf0.5Zr0.5O2", "note": "The bare film that its change counts from is only metastable, 0.35 J/m² over one that has left the phase, in r²SCAN+rVV10. Some of its molecules are on no cation, and its levels depend on how those are turned, so they aren't compared.", "r²SCAN+rVV10": 106.0}]}]}